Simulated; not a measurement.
{"reaction": "Rh(EtCp) + NH3 → RhH(EtCp)(NH2)", "what": "Oxidative addition in the gas: the metal inserts into the N–H bond of NH3.", "abbreviations": {"EtCp": "ethylcyclopentadienyl, C7H9"}, "about": "One reaction of two uncharged molecules in the gas. The first is a precursor for atomic layer or chemical vapour deposition, a fragment of one or the product of its earlier exchanges, and the other a co-reactant, etchant, by-product or radical that it may meet. Such reactions run where doses overlap, and are only analogues of those on a surface. The reaction was listed by rule, so the same pair may react faster in another way, and its molecules may never have been made. Each is taken as a monomer, though some, such as BH3 and many of Al's, dimerise. Formulas show which atoms are joined, and no multiple bonds.", "method": {"program": "PySCF 2.15.1, in Gaussian basis sets with density fitting. Elements beyond Kr have scalar-relativistic core potentials, and lighter ones no relativity.", "search": "The learned potential OrbMol-v2 searched each molecule's shapes, conformers and spins. It sought the path from random guesses with the bonds half made, and by drawing the free molecules together, and followed each saddle down on both sides. Isomers of one complex are taken to interconvert freely.", "structures": "The lowest few forms of each molecule and the lowest path's saddles were relaxed in ωB97X-D3(BJ), in def2-TZVP with def2-SVP on C and H. So were that path's intermediates, and the reactants' complex and the deepest one where the potential binds them by over 34 kJ/mol, in one whole spin. That functional also gave the harmonic vibrations (by finite differences), the dipoles, the Mayer bond orders and the Hirshfeld charges, whose free atoms are spherical, spin-restricted Hartree–Fock ones.", "energies": "Single points on those structures in def2-TZVPD, with no counterpoise correction. ωB97M-V is the main method, and each molecule has the spin that is lowest in it. Open shells are unrestricted, and so is a singlet saddle, pair's complex or molecule with a partly filled d shell, where ωB97X-D3(BJ) finds that lower. Those states were tested for stability only in that functional, from which the others start. The d⁰ molecules of Cr, Ru and Os were tested too, unless a doubt says otherwise, but are taken as open shells only where all four functionals prefer that by 8 kJ/mol or more, since exact exchange favours it. Other singlet molecules are restricted and untested. r²SCAN has no exact exchange, and usually puts barriers too low. Spin–orbit coupling is left out, but for the levels of free O, OH and halogen atoms, which are from separate first-order PBE0 runs in our DFT code.", "CCSD(T)": "On restricted Hartree–Fock orbitals with a frozen core, in def2-TZVPP, plus MP2's change on going to def2-QZVPP. It isn't extrapolated to a complete basis. Transition metals' outer s and p shells, and the d shells of Ga to Br and In to I, are correlated in these valence bases with no counterpoise correction, which overbinds their saddles and complexes (by up to 26 kJ/mol, or 39%, in a few tests in MP2).", "thermal_terms": "Ideal gases at 1 bar, of rigid rotors with unscaled harmonic vibrations, each in one conformer. The entropy of modes under about 100 cm⁻¹ is damped by Grimme's formula. All the methods share these terms.", "rates": "Transition-state theory from the free reactants over each saddle, with Eckart's tunnelling. That is in series with their meeting, as hard spheres 5 Å across, and with the products' parting, by detailed balance with such a meeting (or for a single product, with its falling apart at kT/h). They're forward rates, in the limit of high pressure, with any complex in a steady state. An error of 10 kJ/mol changes one eightfold at 300 °C. The shared entropies' error can be tenfold too, and isn't in the spread."}, "known_errors": ["Against measurements on small molecules, ωB97M-V missed three of our five marks. Its reaction enthalpies are off by 7 kJ/mol on average (8%) in 27 cases with no transition metal, which passed, and by 20 (24%) in 14 with one, which missed. Its 16 rates of abstraction are off threefold on average, which passed. Its 12 other rates are off twentyfold, and their changes between like cases by 106%, which missed. The worst are its only two of transition metals: Ti(NMe2)4 with NH3 is ten million times too slow, for no known reason, and Fe(CO)4 with H2, which changes spin, 20,000 times too fast. Its 20 activation energies are off by 7 kJ/mol (42%), which missed. In that order CCSD(T), which lacks that Ti case, is off by 6%, 16%, elevenfold, eightfold and 21%. Four more cases have no calculated rate. Nearly all the rates are of silanes and germanes, and none is of Mo, W, Ru, Rh or Ir, nor of an exchange between centres, a silylation, an addition to an oxo or a transfer of O.", "In 47 random cases with a rate, most of them small, a separate search from other random starts gave one over ten times higher in 1 (2%), by 300,000 times, and over ten times lower in 2.", "DFT refines only the potential's lowest saddle for a stage, unless that fails. "], "molecules": {"Rh(EtCp)": {"spin": "triplet", "other_spins_over_it_kJ_mol": {"singlet, as one determinant that mixes spins (⟨S²⟩ is 1.00 in ωB97M-V), so the pure spin's gap can be twice this": {"ωB97M-V": 26.9, "PW6B95-D3(BJ)": 24.5, "PBE0-D3(BJ)": 25.5, "r²SCAN-D4": 23.7}}, "charges_e": ["Rh +0.23"], "dipole_D": 1.5, "symmetry_number": 1}, "NH3": {"spin": "singlet", "reacting_bonds": ["N–H 1.01 Å, order 1.00"], "charges_e": ["N -0.33"], "dipole_D": 1.7, "symmetry_number": 3}, "RhH(EtCp)(NH2)": {"spin": "singlet", "reacting_bonds": ["Rh–N 1.88 Å, order 1.01", "Rh–H 1.57 Å, order 0.89"], "charges_e": ["Rh +0.29"], "dipole_D": 2.37, "symmetry_number": 1}}, "the_parted_bond_in_the_product": "N–H 2.32 Å, order 0.06", "reaction_enthalpy_at_298_K_kJ_mol": {"ωB97M-V": -110.9, "PW6B95-D3(BJ)": -117.0, "PBE0-D3(BJ)": -126.8, "r²SCAN-D4": -174.5, "CCSD(T)": -156.0, "range": "63.6 kJ/mol, 46% of their mean size", "signs": "agree"}, "of_which_zero_point_kJ_mol": 4.8, "reaction_entropy_at_298_K_J_mol_K": -169.9, "ωB97M-V_reaction_free_energy_at_1_bar_kJ_mol": {"100 °C": -47.3, "200 °C": -30.2, "300 °C": -13.2, "400 °C": 3.6}, "paths": [{"whole_spin": "singlet", "tries": 208, "path": "The lowest found. A lower one may exist.", "stages": [{"saddle_between": "the reactants' complex and the product, by descents in DFT", "imaginary_mode_cm-1": "1165i", "enthalpy_over_the_free_reactants_at_298_K_kJ_mol": {"ωB97M-V": 25.5, "PW6B95-D3(BJ)": 22.2, "PBE0-D3(BJ)": 12.8, "r²SCAN-D4": -19.0, "CCSD(T)": -10.7, "range": "44.5 kJ/mol, 247% of their mean size", "signs": "differ"}, "of_which_zero_point_kJ_mol": -2.0, "entropy_at_298_K_J_mol_K": -162.4, "parting": ["N–H 1.38 Å, order 0.46"], "forming": ["Rh–N 2.03 Å, order 0.51", "Rh–H 1.61 Å, order 0.53"], "charge_on_the_first_reactants_atoms_e": 0.09, "structure_Å": "Rh 0.00 0.00 0.00; C -2.90 2.23 2.12; H -3.31 3.24 2.27; H -3.51 1.52 2.70; H -1.88 2.21 2.53; C -2.89 1.87 0.63; H -2.32 2.62 0.06; H -3.92 1.90 0.23; C -2.31 0.51 0.34; C -2.04 -0.53 1.21; H -2.19 -0.52 2.29; C -1.41 -1.61 0.45; H -1.10 -2.56 0.87; C -1.46 -1.30 -0.93; H -1.19 -1.95 -1.76; C -1.84 0.09 -0.99; H -1.98 0.67 -1.91; N 1.24 1.61 -0.06; H 0.96 0.73 -1.08; H 0.79 2.51 -0.15; H 2.17 1.69 -0.44"}]}, {"whole_spin": "triplet", "tries": 208, "path": "The lowest found. A lower one may exist.", "stages": [{"saddle_between": "the reactants' complex and the product, by descents on the potential, whose saddle is like this one", "imaginary_mode_cm-1": "1081i", "enthalpy_over_the_free_reactants_at_298_K_kJ_mol": {"ωB97M-V": 24.4, "PW6B95-D3(BJ)": 17.4, "PBE0-D3(BJ)": 4.0, "r²SCAN-D4": -34.6, "range": "59.0 kJ/mol, 294% of their mean size", "signs": "differ"}, "of_which_zero_point_kJ_mol": -5.7, "entropy_at_298_K_J_mol_K": -148.7, "parting": ["N–H 1.56 Å, order 0.39"], "forming": ["Rh–N 2.00 Å, order 0.66", "Rh–H 1.60 Å, order 0.60"], "charge_on_the_first_reactants_atoms_e": 0.07, "spin_on_them": 1.66, "structure_Å": "Rh 0.00 0.00 0.00; C -3.30 -0.49 -1.51; H -3.37 -1.56 -1.24; H -4.17 -0.26 -2.15; H -2.38 -0.35 -2.10; C -3.28 0.40 -0.26; H -3.25 1.46 -0.57; H -4.22 0.27 0.30; C -2.12 0.13 0.66; C -1.62 -1.15 1.07; H -1.98 -2.11 0.72; C -0.60 -0.94 2.04; H -0.01 -1.72 2.53; C -0.46 0.47 2.25; H 0.24 0.95 2.93; C -1.40 1.12 1.41; H -1.56 2.20 1.34; N 1.72 0.49 -0.90; H 2.28 1.29 -0.63; H 1.85 0.32 -1.89; H 0.34 1.22 -0.98"}], "lowest_complexes_found": [{"what": "the reactants' complex", "enthalpy_over_the_free_reactants_at_298_K_kJ_mol": {"ωB97M-V": -100.2, "PW6B95-D3(BJ)": -97.4, "PBE0-D3(BJ)": -105.5, "r²SCAN-D4": -119.4, "range": "22.0 kJ/mol, 21% of their mean size", "signs": "agree"}, "entropy_at_298_K_J_mol_K": -134.1, "parting": ["N–H 1.01 Å, order 0.98"], "forming": ["Rh–N 2.20 Å, order 0.34", "Rh–H 2.70 Å, order 0.00"], "charge_on_the_first_reactants_atoms_e": -0.2, "spin_on_them": 1.95}]}], "rates": {"whole_spin": "triplet", "°C": [100, 200, 300, 400], "log10_rate_constant_cm3_per_molecule_and_s": {"ωB97M-V": [-17.3, -16.6, -16.0, -15.6], "PW6B95-D3(BJ)": [-16.3, -15.8, -15.4, -15.0], "PBE0-D3(BJ)": [-14.6, -14.4, -14.2, -14.0], "r²SCAN-D4": [-9.6, -10.3, -10.8, -11.1], "range": [7.7, 6.3, 5.2, 4.5]}, "ωB97M-V_log10_chance_per_collision": [-8.1, -7.4, -6.8, -6.5], "ωB97M-V_limited_at_300_°C_by": "a saddle", "ωB97M-V_tunnelling_factor_at_the_highest_saddle": [2.2, 1.6, 1.4, 1.3]}, "doubts": ["A single product has to lose its energy in collisions, so at a reactor's low pressure the rate can be far lower, or the product may fall apart in another way.", "Some of these results are doubtful; see the notes after them."], "notes_on_the_results": {"doubts": ["The rate is the triplet path's, which the products in their lowest spins can reach only by a change of spin. That crossing wasn't calculated, and can make it far slower, unless they can first form in that spin at little cost."]}, "run_times": ["search over shapes, conformers and spins, with the learned potential OrbMol-v2, 3 runs (4 to 21 atoms): 12 to 201 s each on 4 vCPUs (AMD EPYC).", "ωB97X-D3(BJ) relaxations and vibrations, and single points in four functionals, in PySCF, 2 runs (17 to 21 atoms): 1,830 to 2,721 s each on 16 vCPUs (AMD EPYC).", "ωB97X-D3(BJ) relaxations and vibrations, and single points in four functionals, in PySCF (4 atoms): 16 s on 4 vCPUs (AMD EPYC).", "search for a reaction's path, with the learned potential OrbMol-v2, 4 runs (21 atoms): 521 to 895 s each on 16 vCPUs (AMD EPYC).", "ωB97X-D3(BJ) saddle search and vibrations, and single points in four functionals, in PySCF, 2 runs (21 atoms): 2,212 to 3,492 s each on 8 vCPUs (AMD EPYC).", "CCSD(T) in a triple-zeta basis, and MP2 in that and a quadruple-zeta one, in PySCF, 3 runs (17 to 21 atoms): 7,112 to 18,105 s each on 32 vCPUs (AMD EPYC).", "ωB97X-D3(BJ) relaxation of a complex, its vibrations, and single points in four functionals, in PySCF (21 atoms): 2,202 s on 8 vCPUs (AMD EPYC).", "CCSD(T) in a triple-zeta basis, and MP2 in that and a quadruple-zeta one, in PySCF (4 atoms): 8 s on 4 vCPUs (AMD EPYC)."]}